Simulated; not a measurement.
{"formula": "Ba5SnBi2", "space_group": "Pnma", "property": "band gap", "method": {"name": "HSE06, without phonons or spin–orbit coupling, but for the values that name the coupling", "program": "dft", "known_error": "In our tests on 56 compounds of Tl, Pb or Bi, HSE06 without spin–orbit coupling missed the measured gap by 0.5 eV on average, and was usually too wide."}, "notes": ["HSE06's band edges were sought on its k-mesh, at points where the ground state's bands lie at or near their edges, and where its own levels pointed to a narrower gap. So a place that symmetry doesn't fix is usually taken from those bands, and is only rough.", "The change that spin–orbit coupling makes to the gap is from HSE06 made self-consistent with it.", "In our tests on 16 gaps under 4 eV, HSE06 with the coupling was 0.2 eV narrower than measured on average, and it can be 1 eV narrower in an ionic crystal.", "Coordinates of k are in the reciprocal axes of the conventional cell."], "caution": "The crystal's structure or ground state is in some doubt; see the notes after the results.", "structure": {"cell": {"a": 14.362, "b": 10.74, "c": 9.093}, "sites": [["Ba", "4c", 0.0015, 0.25, 0.0479], ["Ba", "4c", 0.2215, 0.25, 0.3196], ["Ba", "4c", 0.2969, 0.25, 0.8409], ["Ba", "8d", 0.0805, 0.0284, 0.6837], ["Sn", "4c", 0.4883, 0.25, 0.0598], ["Bi", "8d", 0.1688, 0.506, 0.0588]], "relaxed_in": "r²SCAN+rVV10", "starting_structure": "a guess, made by putting other elements into another crystal's structure, and relaxing or resizing it with learned potentials"}, "values": {"band_gap_eV": 0.75, "gap_type": "indirect", "valence_top_at": "near k = (0, 0.11, 0.15)", "conduction_bottom_at": "Γ", "least_direct_gap_eV": 0.79, "least_direct_gap_at": "Γ", "band_gap_with_spin_orbit_eV": 0.49, "gap_type_with_spin_orbit": "direct, or nearly so", "least_direct_gap_with_spin_orbit_eV": 0.49}, "ground_state": {"method": "r²SCAN+rVV10", "program": "dft", "energy_above_hull_meV_per_atom": 9, "band_gap_eV": 0.66, "band_gap_with_spin_orbit_eV": 0.44, "magnetic_order": "none"}, "notes_on_the_results": {"notes": ["At their nearest, the two edges' k-points lie 0.12 Å⁻¹ apart.", "The coupling changes the ground state's gap by at most a third, and on average narrows its direct gaps by under a third of the least one, so the bands are taken not to be inverted by it.", "The remaining notes are on the crystal's structure and ground state.", "The ground state's band edges weren't searched for again with spin–orbit coupling, so its gap with that may be too wide."]}, "run_times": {"this_property": ["HSE06 single point with band energies, 2 runs (32 atoms): 66 s (4 k-points, bands at 8 k-points) and 71 s (8 k-points, bands at 6 k-points) on 32 vCPUs (AMD EPYC).", "HSE06+SOC single point with band energies (32 atoms, 8 k-points, bands at 1 k-point): 5.5 min on 32 vCPUs (AMD EPYC).", "Together these used 4.2 vCPU-hours."]}}